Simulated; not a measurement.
{"series": "Thermal ALD from NiCp2 and SiHCl3 and then H2", "what_changes": "the film or its face", "about": "These values are gathered from the members' own records, and the series may have further members that aren't given here. A pair of members is compared in the methods that have both. The methods disagree on it if two put it in opposite orders, each by more than any stated margin, and it's otherwise too close to tell if one is within that margin. Signs are counted likewise. A percentage is null where the mean size is within the margin. Agreement between methods doesn't show that they're right.", "quantities": [{"quantity": "the lowest temperature at which the precursor by itself goes on depositing its metal, or a carbide, nitride, oxide or phosphide of it, in K", "methods_and_checks": ["Our own mean-field simulations of thermal ALD on one face of the film, every 25 °C from 50 to 650 °C, with rate constants from plane-wave DFT: rev-vdW-DF2's structures and vibrations, and each functional's single points. Doses are 10 Pa of the precursor for 2 s and 100 Pa of each co-reactant for 10 s. optB88-vdW is close kin to rev-vdW-DF2, and RPBE has no dispersion, which can give a molecule a false barrier to landing. The model has only the film's own surface and buries free carbon only where a quantity says so, so it can miss the decomposition that ends a real window. It assumes that by-products never return, so that an uphill cycle can run, that a dose of Si or B limits itself, and that just one layer of a compound film can react in a cycle, and mixes freely. It also assumes that H and a co-reactant's own species don't crowd the precursor's, though in DFT's layers they do. Many windows rest on that, so a note gives rev-vdW-DF2's value with shared crowding where it differs. Each cycle has its own list of steps, whose choice can change a carbon-bearing precursor's growth hundreds of times, and decide whether there is any. A full layer can jam, since a step's products need their whole size in it, which can give a false lack of growth. Growth can be very sensitive to those sizes: making one residue 7% smaller cut one cycle's a hundredfold, and giving fragments that differ only in H their own sizes, in place of one, moved some onsets by over 200 K, in several functionals alike. Growth counts as the film's where it's near its composition, the precursor doesn't go on depositing with its residues, and no one foreign solid stays favoured, with over one atom a nm² of its foreign elements on the face, through all the doses (in unlimited growth, the precursor's) of the last cycle, or of most of the last ones where they swing. One usually is after some dose, so a real film may be impure. Growth doesn't count as self-limited where a longer dose of the precursor, or of a co-reactant with Al or Zn, was found to raise the deposit steeply, to several layers. All four functionals put every checked deposition from a halide, a carbonyl or RuO4 too far uphill, by about half of its enthalpy's mean size, so a lack of growth, or etching, may be false even where they agree. This model missed our pass mark against published processes (70% of each outcome right, and temperatures within 50 K, better than guessing their median and 75% in order). So did an earlier version, whose cases guided its changes. It ran at its own doses, on flat faces, and is fitted to no case, but wasn't built blind to any. Growth counted, self-limited or not, at any temperature that the paper tried, unless one foreign solid stayed favoured. The figures are rev-vdW-DF2's. Its new cases are too few for a pass. Of 6 processes that grew the metal, it grew it in 3, but all of those are just old cases with one more dose. In 6 that grew an oxide or a nitride, it grew no metal, but nothing else either. For 7 precursors, its temperatures of decomposition were a mean 219 K from the published ones (42% of the absolute temperature; +162 K with its sign), or 120 K (23%; +40 K) if their carbon can become graphite, against 85 K for guessing their median. Many of the published ones are only upper bounds, and one is disputed. On the old cases, which are no test of the changes, it grew the metal in 19 of the 24 that did (RPBE in 4, and rev-vdW-DF2 in 2 if every adsorbate crowds every other), and wrongly in 3 of the 11 that didn't. It was off by 78 K (16%; +58 K) in 18 lowest reported temperatures of growth, against 47 K for guessing, and by 267 K (50%; +255 K) in 8 of decomposition, or 126 K (24%; +37 K) with graphite, against 86 K. Temperatures outside 50 to 650 °C count as those ends, and without graphite 9 of the 15 precursors didn't decompose below 650 °C. Most of the processes that grew the metal burn the ligands of Ru, Rh or Ir, and none confirms the model's growth from a chloride, or of a silicide or an aluminide. The model also missed our pass mark on published processes for Co, Cu, Ni, Pt, W and four nitrides, with no silicide or aluminide among them. They were listed beforehand, but the model was then changed after runs on closely related cycles, and a few weren't calculated. In rev-vdW-DF2 it grew the metal in 13 of 15 that did (7 if every adsorbate crowds every other, and 4 in RPBE), though two of those were only a Cu precursor's own decomposition. The count stayed at 13 until more of nitrogen's steps were added, which made it 14, but that came after these results had been seen, so the gain is no test. It grew the metal in just 2 of 12 more that had been set aside as poorer tests. It grew a conducting nitride in 2 of 10 that did, and only from 450 °C. Of 28 that gave an oxide, another nitride or nothing, it wrongly grew the conductor in 11 (4 with that crowding), and nothing in 14. With O₂ or O₃ as the only co-reactant, all 12 processes of Co, Cu, Ni and W really gave oxides, but it gave the metal in 7. It was off by a mean 122 K (23% of the absolute temperature; +89 K with its sign) in 11 lowest reported temperatures of growth, most of all on the nitrides, against 79 K for guessing their median. In 11 temperatures of decomposition, many only bounds and none on Cu or Ni, it was off by 264 K (51%; +264 K), or 135 K (26%; +84 K) with graphite, against 66 K. Those figures count as 650 °C the 2 that didn't grow below that, and the 7 that didn't decompose (1 with graphite)."], "members": [{"member": "NiSi(010)", "note": "No temperature can be given in r²SCAN+rVV10 and RPBE. With shared crowding, 698 K. Any metal from the precursor by itself grows at this compound face's rates, though it would soon cover the face, so such growth may be false. The precursor's carbon has no sink in the model's main runs, so any that stays shuts the face, and limits the growth by assumption. A lack of deposition by the precursor alone, or a window's upper end, is therefore no sign that it's stable. In the other limit, if its carbon can also become graphite with no barrier, which may be too easy, the precursor alone first goes on depositing at 375 °C in rev-vdW-DF2. Only bare C atoms and chains become graphite, so any other fragments can jam the face, and delay that by over 100 K. Near or below the simulated amounts of Ni*, DFT's layers rebuild the face or react, so their saturation is unsure, and a real face may go on reacting.", "rev-vdW-DF2": 723.0, "optB88-vdW": 723.0}, {"member": "NiSi(111)", "note": "No temperature can be given in rev-vdW-DF2, r²SCAN+rVV10, optB88-vdW and RPBE. With shared crowding, 898 K. The precursor's carbon has no sink in the model's main runs, so any that stays shuts the face, and limits the growth by assumption. A lack of deposition by the precursor alone, or a window's upper end, is therefore no sign that it's stable. In the other limit, if its carbon can also become graphite with no barrier, which may be too easy, the precursor alone first goes on depositing at 525 °C in rev-vdW-DF2. Only bare C atoms and chains become graphite, so any other fragments can jam the face, and delay that by over 100 K."}, {"member": "NiSi₂(111)", "note": "No temperature can be given in r²SCAN+rVV10 and RPBE. Any metal from the precursor by itself grows at this compound face's rates, though it would soon cover the face, so such growth may be false. The precursor's carbon has no sink in the model's main runs, so any that stays shuts the face, and limits the growth by assumption. A lack of deposition by the precursor alone, or a window's upper end, is therefore no sign that it's stable. In the other limit, if its carbon can also become graphite with no barrier, which may be too easy, the precursor alone first goes on depositing at 625 °C in rev-vdW-DF2. Only bare C atoms and chains become graphite, so any other fragments can jam the face, and delay that by over 100 K.", "rev-vdW-DF2": 923.0, "optB88-vdW": 898.0}, {"member": "δ-Ni₂Si(100)", "note": "No temperature can be given in rev-vdW-DF2, r²SCAN+rVV10, optB88-vdW and RPBE. With shared crowding, 798 K. The precursor's carbon has no sink in the model's main runs, so any that stays shuts the face, and limits the growth by assumption. A lack of deposition by the precursor alone, or a window's upper end, is therefore no sign that it's stable. In the other limit, if its carbon can also become graphite with no barrier, which may be too easy, the precursor alone first goes on depositing at 450 °C in rev-vdW-DF2. Only bare C atoms and chains become graphite, so any other fragments can jam the face, and delay that by over 100 K."}], "agreement": {"margin": 25.0, "optB88-vdW against rev-vdW-DF2": {"on_each_member's_sign": {"agree": 2, "disagree": 0}, "on_each_pair's_order": {"agree": 1, "disagree": 0}, "mean_difference": -12.5, "mean_absolute_difference_as_percent_of_the_mean_size": 1.5, "mean_absolute_difference_in_changes_between_members_as_percent_of_their_mean_size": 12.5}}}, {"quantity": "the lowest temperature at which one dose of the precursor by itself leaves a C atom a nm² in broken ligands, in K", "methods_and_checks": ["Our own mean-field simulations of thermal ALD on one face of the film, every 25 °C from 50 to 650 °C, with rate constants from plane-wave DFT: rev-vdW-DF2's structures and vibrations, and each functional's single points. Doses are 10 Pa of the precursor for 2 s and 100 Pa of each co-reactant for 10 s. optB88-vdW is close kin to rev-vdW-DF2, and RPBE has no dispersion, which can give a molecule a false barrier to landing. The model has only the film's own surface and buries free carbon only where a quantity says so, so it can miss the decomposition that ends a real window. It assumes that by-products never return, so that an uphill cycle can run, that a dose of Si or B limits itself, and that just one layer of a compound film can react in a cycle, and mixes freely. It also assumes that H and a co-reactant's own species don't crowd the precursor's, though in DFT's layers they do. Many windows rest on that, so a note gives rev-vdW-DF2's value with shared crowding where it differs. Each cycle has its own list of steps, whose choice can change a carbon-bearing precursor's growth hundreds of times, and decide whether there is any. A full layer can jam, since a step's products need their whole size in it, which can give a false lack of growth. Growth can be very sensitive to those sizes: making one residue 7% smaller cut one cycle's a hundredfold, and giving fragments that differ only in H their own sizes, in place of one, moved some onsets by over 200 K, in several functionals alike. Growth counts as the film's where it's near its composition, the precursor doesn't go on depositing with its residues, and no one foreign solid stays favoured, with over one atom a nm² of its foreign elements on the face, through all the doses (in unlimited growth, the precursor's) of the last cycle, or of most of the last ones where they swing. One usually is after some dose, so a real film may be impure. Growth doesn't count as self-limited where a longer dose of the precursor, or of a co-reactant with Al or Zn, was found to raise the deposit steeply, to several layers. All four functionals put every checked deposition from a halide, a carbonyl or RuO4 too far uphill, by about half of its enthalpy's mean size, so a lack of growth, or etching, may be false even where they agree. This model missed our pass mark against published processes (70% of each outcome right, and temperatures within 50 K, better than guessing their median and 75% in order). So did an earlier version, whose cases guided its changes. It ran at its own doses, on flat faces, and is fitted to no case, but wasn't built blind to any. Growth counted, self-limited or not, at any temperature that the paper tried, unless one foreign solid stayed favoured. The figures are rev-vdW-DF2's. Its new cases are too few for a pass. Of 6 processes that grew the metal, it grew it in 3, but all of those are just old cases with one more dose. In 6 that grew an oxide or a nitride, it grew no metal, but nothing else either. For 7 precursors, its temperatures of decomposition were a mean 219 K from the published ones (42% of the absolute temperature; +162 K with its sign), or 120 K (23%; +40 K) if their carbon can become graphite, against 85 K for guessing their median. Many of the published ones are only upper bounds, and one is disputed. On the old cases, which are no test of the changes, it grew the metal in 19 of the 24 that did (RPBE in 4, and rev-vdW-DF2 in 2 if every adsorbate crowds every other), and wrongly in 3 of the 11 that didn't. It was off by 78 K (16%; +58 K) in 18 lowest reported temperatures of growth, against 47 K for guessing, and by 267 K (50%; +255 K) in 8 of decomposition, or 126 K (24%; +37 K) with graphite, against 86 K. Temperatures outside 50 to 650 °C count as those ends, and without graphite 9 of the 15 precursors didn't decompose below 650 °C. Most of the processes that grew the metal burn the ligands of Ru, Rh or Ir, and none confirms the model's growth from a chloride, or of a silicide or an aluminide. The model also missed our pass mark on published processes for Co, Cu, Ni, Pt, W and four nitrides, with no silicide or aluminide among them. They were listed beforehand, but the model was then changed after runs on closely related cycles, and a few weren't calculated. In rev-vdW-DF2 it grew the metal in 13 of 15 that did (7 if every adsorbate crowds every other, and 4 in RPBE), though two of those were only a Cu precursor's own decomposition. The count stayed at 13 until more of nitrogen's steps were added, which made it 14, but that came after these results had been seen, so the gain is no test. It grew the metal in just 2 of 12 more that had been set aside as poorer tests. It grew a conducting nitride in 2 of 10 that did, and only from 450 °C. Of 28 that gave an oxide, another nitride or nothing, it wrongly grew the conductor in 11 (4 with that crowding), and nothing in 14. With O₂ or O₃ as the only co-reactant, all 12 processes of Co, Cu, Ni and W really gave oxides, but it gave the metal in 7. It was off by a mean 122 K (23% of the absolute temperature; +89 K with its sign) in 11 lowest reported temperatures of growth, most of all on the nitrides, against 79 K for guessing their median. In 11 temperatures of decomposition, many only bounds and none on Cu or Ni, it was off by 264 K (51%; +264 K), or 135 K (26%; +84 K) with graphite, against 66 K. Those figures count as 650 °C the 2 that didn't grow below that, and the 7 that didn't decompose (1 with graphite)."], "members": [{"member": "NiSi(010)", "note": "None up to 923 K in RPBE. Perhaps lower in rev-vdW-DF2, r²SCAN+rVV10 and optB88-vdW. Any metal from the precursor by itself grows at this compound face's rates, though it would soon cover the face, so such growth may be false. The precursor's carbon has no sink in the model's main runs, so any that stays shuts the face, and limits the growth by assumption. A lack of deposition by the precursor alone, or a window's upper end, is therefore no sign that it's stable. In the other limit, if its carbon can also become graphite with no barrier, which may be too easy, the precursor alone first goes on depositing at 375 °C in rev-vdW-DF2. Only bare C atoms and chains become graphite, so any other fragments can jam the face, and delay that by over 100 K. Near or below the simulated amounts of Ni*, DFT's layers rebuild the face or react, so their saturation is unsure, and a real face may go on reacting.", "rev-vdW-DF2": 323.0, "r²SCAN+rVV10": 323.0, "optB88-vdW": 323.0}, {"member": "NiSi(111)", "note": "None up to 923 K in RPBE. Perhaps lower in rev-vdW-DF2, r²SCAN+rVV10 and optB88-vdW. The precursor's carbon has no sink in the model's main runs, so any that stays shuts the face, and limits the growth by assumption. A lack of deposition by the precursor alone, or a window's upper end, is therefore no sign that it's stable. In the other limit, if its carbon can also become graphite with no barrier, which may be too easy, the precursor alone first goes on depositing at 525 °C in rev-vdW-DF2. Only bare C atoms and chains become graphite, so any other fragments can jam the face, and delay that by over 100 K.", "rev-vdW-DF2": 323.0, "r²SCAN+rVV10": 323.0, "optB88-vdW": 323.0}, {"member": "NiSi₂(111)", "note": "None up to 923 K in RPBE. Perhaps lower in rev-vdW-DF2 and optB88-vdW. With shared crowding, 473 K. Any metal from the precursor by itself grows at this compound face's rates, though it would soon cover the face, so such growth may be false. The precursor's carbon has no sink in the model's main runs, so any that stays shuts the face, and limits the growth by assumption. A lack of deposition by the precursor alone, or a window's upper end, is therefore no sign that it's stable. In the other limit, if its carbon can also become graphite with no barrier, which may be too easy, the precursor alone first goes on depositing at 625 °C in rev-vdW-DF2. Only bare C atoms and chains become graphite, so any other fragments can jam the face, and delay that by over 100 K.", "rev-vdW-DF2": 323.0, "r²SCAN+rVV10": 348.0, "optB88-vdW": 323.0}, {"member": "δ-Ni₂Si(100)", "note": "None up to 923 K in RPBE. Perhaps lower in rev-vdW-DF2, r²SCAN+rVV10 and optB88-vdW. With shared crowding, 373 K. The precursor's carbon has no sink in the model's main runs, so any that stays shuts the face, and limits the growth by assumption. A lack of deposition by the precursor alone, or a window's upper end, is therefore no sign that it's stable. In the other limit, if its carbon can also become graphite with no barrier, which may be too easy, the precursor alone first goes on depositing at 450 °C in rev-vdW-DF2. Only bare C atoms and chains become graphite, so any other fragments can jam the face, and delay that by over 100 K.", "rev-vdW-DF2": 323.0, "r²SCAN+rVV10": 323.0, "optB88-vdW": 323.0}], "agreement": {"margin": 25.0, "all methods": {"on_each_member's_sign": {"agree": 4, "disagree": 0}, "on_each_pair's_order": {"agree": 0, "disagree": 0, "too_close_to_tell": 6}}, "r²SCAN+rVV10 against rev-vdW-DF2": {"on_each_member's_sign": {"agree": 4, "disagree": 0}, "on_each_pair's_order": {"agree": 0, "disagree": 0, "too_close_to_tell": 6}, "mean_difference": 6.25, "mean_absolute_difference_as_percent_of_the_mean_size": 1.9, "mean_absolute_difference_in_changes_between_members_as_percent_of_their_mean_size": null}, "optB88-vdW against rev-vdW-DF2": {"on_each_member's_sign": {"agree": 4, "disagree": 0}, "on_each_pair's_order": {"agree": 0, "disagree": 0, "too_close_to_tell": 6}, "mean_difference": 0.0, "mean_absolute_difference_as_percent_of_the_mean_size": 0.0, "mean_absolute_difference_in_changes_between_members_as_percent_of_their_mean_size": null}}}, {"quantity": "the lowest temperature at which the precursor by itself goes on depositing if its carbon can also become graphite with no barrier, in K", "methods_and_checks": ["Our own mean-field simulations of thermal ALD on one face of the film, every 25 °C from 50 to 650 °C, with rate constants from plane-wave DFT: rev-vdW-DF2's structures and vibrations, and each functional's single points. Doses are 10 Pa of the precursor for 2 s and 100 Pa of each co-reactant for 10 s. optB88-vdW is close kin to rev-vdW-DF2, and RPBE has no dispersion, which can give a molecule a false barrier to landing. The model has only the film's own surface and buries free carbon only where a quantity says so, so it can miss the decomposition that ends a real window. It assumes that by-products never return, so that an uphill cycle can run, that a dose of Si or B limits itself, and that just one layer of a compound film can react in a cycle, and mixes freely. It also assumes that H and a co-reactant's own species don't crowd the precursor's, though in DFT's layers they do. Many windows rest on that, so a note gives rev-vdW-DF2's value with shared crowding where it differs. Each cycle has its own list of steps, whose choice can change a carbon-bearing precursor's growth hundreds of times, and decide whether there is any. A full layer can jam, since a step's products need their whole size in it, which can give a false lack of growth. Growth can be very sensitive to those sizes: making one residue 7% smaller cut one cycle's a hundredfold, and giving fragments that differ only in H their own sizes, in place of one, moved some onsets by over 200 K, in several functionals alike. Growth counts as the film's where it's near its composition, the precursor doesn't go on depositing with its residues, and no one foreign solid stays favoured, with over one atom a nm² of its foreign elements on the face, through all the doses (in unlimited growth, the precursor's) of the last cycle, or of most of the last ones where they swing. One usually is after some dose, so a real film may be impure. Growth doesn't count as self-limited where a longer dose of the precursor, or of a co-reactant with Al or Zn, was found to raise the deposit steeply, to several layers. All four functionals put every checked deposition from a halide, a carbonyl or RuO4 too far uphill, by about half of its enthalpy's mean size, so a lack of growth, or etching, may be false even where they agree. This model missed our pass mark against published processes (70% of each outcome right, and temperatures within 50 K, better than guessing their median and 75% in order). So did an earlier version, whose cases guided its changes. It ran at its own doses, on flat faces, and is fitted to no case, but wasn't built blind to any. Growth counted, self-limited or not, at any temperature that the paper tried, unless one foreign solid stayed favoured. The figures are rev-vdW-DF2's. Its new cases are too few for a pass. Of 6 processes that grew the metal, it grew it in 3, but all of those are just old cases with one more dose. In 6 that grew an oxide or a nitride, it grew no metal, but nothing else either. For 7 precursors, its temperatures of decomposition were a mean 219 K from the published ones (42% of the absolute temperature; +162 K with its sign), or 120 K (23%; +40 K) if their carbon can become graphite, against 85 K for guessing their median. Many of the published ones are only upper bounds, and one is disputed. On the old cases, which are no test of the changes, it grew the metal in 19 of the 24 that did (RPBE in 4, and rev-vdW-DF2 in 2 if every adsorbate crowds every other), and wrongly in 3 of the 11 that didn't. It was off by 78 K (16%; +58 K) in 18 lowest reported temperatures of growth, against 47 K for guessing, and by 267 K (50%; +255 K) in 8 of decomposition, or 126 K (24%; +37 K) with graphite, against 86 K. Temperatures outside 50 to 650 °C count as those ends, and without graphite 9 of the 15 precursors didn't decompose below 650 °C. Most of the processes that grew the metal burn the ligands of Ru, Rh or Ir, and none confirms the model's growth from a chloride, or of a silicide or an aluminide. The model also missed our pass mark on published processes for Co, Cu, Ni, Pt, W and four nitrides, with no silicide or aluminide among them. They were listed beforehand, but the model was then changed after runs on closely related cycles, and a few weren't calculated. In rev-vdW-DF2 it grew the metal in 13 of 15 that did (7 if every adsorbate crowds every other, and 4 in RPBE), though two of those were only a Cu precursor's own decomposition. The count stayed at 13 until more of nitrogen's steps were added, which made it 14, but that came after these results had been seen, so the gain is no test. It grew the metal in just 2 of 12 more that had been set aside as poorer tests. It grew a conducting nitride in 2 of 10 that did, and only from 450 °C. Of 28 that gave an oxide, another nitride or nothing, it wrongly grew the conductor in 11 (4 with that crowding), and nothing in 14. With O₂ or O₃ as the only co-reactant, all 12 processes of Co, Cu, Ni and W really gave oxides, but it gave the metal in 7. It was off by a mean 122 K (23% of the absolute temperature; +89 K with its sign) in 11 lowest reported temperatures of growth, most of all on the nitrides, against 79 K for guessing their median. In 11 temperatures of decomposition, many only bounds and none on Cu or Ni, it was off by 264 K (51%; +264 K), or 135 K (26%; +84 K) with graphite, against 66 K. Those figures count as 650 °C the 2 that didn't grow below that, and the 7 that didn't decompose (1 with graphite)."], "members": [{"member": "NiSi(010)", "note": "No temperature can be given in RPBE. With shared crowding, 673 K. Any metal from the precursor by itself grows at this compound face's rates, though it would soon cover the face, so such growth may be false. The precursor's carbon has no sink in the model's main runs, so any that stays shuts the face, and limits the growth by assumption. A lack of deposition by the precursor alone, or a window's upper end, is therefore no sign that it's stable. In the other limit, if its carbon can also become graphite with no barrier, which may be too easy, the precursor alone first goes on depositing at 375 °C in rev-vdW-DF2. Only bare C atoms and chains become graphite, so any other fragments can jam the face, and delay that by over 100 K. Near or below the simulated amounts of Ni*, DFT's layers rebuild the face or react, so their saturation is unsure, and a real face may go on reacting.", "rev-vdW-DF2": 648.0, "r²SCAN+rVV10": 673.0, "optB88-vdW": 673.0}, {"member": "NiSi(111)", "note": "No temperature can be given in RPBE. With shared crowding, 823 K. The precursor's carbon has no sink in the model's main runs, so any that stays shuts the face, and limits the growth by assumption. A lack of deposition by the precursor alone, or a window's upper end, is therefore no sign that it's stable. In the other limit, if its carbon can also become graphite with no barrier, which may be too easy, the precursor alone first goes on depositing at 525 °C in rev-vdW-DF2. Only bare C atoms and chains become graphite, so any other fragments can jam the face, and delay that by over 100 K.", "rev-vdW-DF2": 798.0, "r²SCAN+rVV10": 773.0, "optB88-vdW": 773.0}, {"member": "NiSi₂(111)", "note": "No temperature can be given in r²SCAN+rVV10 and RPBE. With shared crowding, none. Any metal from the precursor by itself grows at this compound face's rates, though it would soon cover the face, so such growth may be false. The precursor's carbon has no sink in the model's main runs, so any that stays shuts the face, and limits the growth by assumption. A lack of deposition by the precursor alone, or a window's upper end, is therefore no sign that it's stable. In the other limit, if its carbon can also become graphite with no barrier, which may be too easy, the precursor alone first goes on depositing at 625 °C in rev-vdW-DF2. Only bare C atoms and chains become graphite, so any other fragments can jam the face, and delay that by over 100 K.", "rev-vdW-DF2": 898.0, "optB88-vdW": 898.0}, {"member": "δ-Ni₂Si(100)", "note": "No temperature can be given in RPBE. With shared crowding, 748 K. The precursor's carbon has no sink in the model's main runs, so any that stays shuts the face, and limits the growth by assumption. A lack of deposition by the precursor alone, or a window's upper end, is therefore no sign that it's stable. In the other limit, if its carbon can also become graphite with no barrier, which may be too easy, the precursor alone first goes on depositing at 450 °C in rev-vdW-DF2. Only bare C atoms and chains become graphite, so any other fragments can jam the face, and delay that by over 100 K.", "rev-vdW-DF2": 723.0, "r²SCAN+rVV10": 748.0, "optB88-vdW": 723.0}], "agreement": {"margin": 25.0, "all methods": {"on_each_member's_sign": {"agree": 4, "disagree": 0}, "on_each_pair's_order": {"agree": 5, "disagree": 0, "too_close_to_tell": 1}}, "optB88-vdW against rev-vdW-DF2": {"on_each_member's_sign": {"agree": 4, "disagree": 0}, "on_each_pair's_order": {"agree": 6, "disagree": 0}, "mean_difference": 0.0, "mean_absolute_difference_as_percent_of_the_mean_size": 1.6, "mean_absolute_difference_in_changes_between_members_as_percent_of_their_mean_size": 18.2}, "r²SCAN+rVV10 against rev-vdW-DF2": {"on_each_member's_sign": {"agree": 3, "disagree": 0}, "on_each_pair's_order": {"agree": 2, "disagree": 0, "too_close_to_tell": 1}, "mean_difference": 8.33, "mean_absolute_difference_as_percent_of_the_mean_size": 3.5, "mean_absolute_difference_in_changes_between_members_as_percent_of_their_mean_size": 33.3}}}, {"quantity": "the width of the film's window of self-limited growth up to 400 °C, in K (25 for each temperature in it)", "methods_and_checks": ["Our own mean-field simulations of thermal ALD on one face of the film, every 25 °C from 50 to 650 °C, with rate constants from plane-wave DFT: rev-vdW-DF2's structures and vibrations, and each functional's single points. Doses are 10 Pa of the precursor for 2 s and 100 Pa of each co-reactant for 10 s. optB88-vdW is close kin to rev-vdW-DF2, and RPBE has no dispersion, which can give a molecule a false barrier to landing. The model has only the film's own surface and buries free carbon only where a quantity says so, so it can miss the decomposition that ends a real window. It assumes that by-products never return, so that an uphill cycle can run, that a dose of Si or B limits itself, and that just one layer of a compound film can react in a cycle, and mixes freely. It also assumes that H and a co-reactant's own species don't crowd the precursor's, though in DFT's layers they do. Many windows rest on that, so a note gives rev-vdW-DF2's value with shared crowding where it differs. Each cycle has its own list of steps, whose choice can change a carbon-bearing precursor's growth hundreds of times, and decide whether there is any. A full layer can jam, since a step's products need their whole size in it, which can give a false lack of growth. Growth can be very sensitive to those sizes: making one residue 7% smaller cut one cycle's a hundredfold, and giving fragments that differ only in H their own sizes, in place of one, moved some onsets by over 200 K, in several functionals alike. Growth counts as the film's where it's near its composition, the precursor doesn't go on depositing with its residues, and no one foreign solid stays favoured, with over one atom a nm² of its foreign elements on the face, through all the doses (in unlimited growth, the precursor's) of the last cycle, or of most of the last ones where they swing. One usually is after some dose, so a real film may be impure. Growth doesn't count as self-limited where a longer dose of the precursor, or of a co-reactant with Al or Zn, was found to raise the deposit steeply, to several layers. All four functionals put every checked deposition from a halide, a carbonyl or RuO4 too far uphill, by about half of its enthalpy's mean size, so a lack of growth, or etching, may be false even where they agree. This model missed our pass mark against published processes (70% of each outcome right, and temperatures within 50 K, better than guessing their median and 75% in order). So did an earlier version, whose cases guided its changes. It ran at its own doses, on flat faces, and is fitted to no case, but wasn't built blind to any. Growth counted, self-limited or not, at any temperature that the paper tried, unless one foreign solid stayed favoured. The figures are rev-vdW-DF2's. Its new cases are too few for a pass. Of 6 processes that grew the metal, it grew it in 3, but all of those are just old cases with one more dose. In 6 that grew an oxide or a nitride, it grew no metal, but nothing else either. For 7 precursors, its temperatures of decomposition were a mean 219 K from the published ones (42% of the absolute temperature; +162 K with its sign), or 120 K (23%; +40 K) if their carbon can become graphite, against 85 K for guessing their median. Many of the published ones are only upper bounds, and one is disputed. On the old cases, which are no test of the changes, it grew the metal in 19 of the 24 that did (RPBE in 4, and rev-vdW-DF2 in 2 if every adsorbate crowds every other), and wrongly in 3 of the 11 that didn't. It was off by 78 K (16%; +58 K) in 18 lowest reported temperatures of growth, against 47 K for guessing, and by 267 K (50%; +255 K) in 8 of decomposition, or 126 K (24%; +37 K) with graphite, against 86 K. Temperatures outside 50 to 650 °C count as those ends, and without graphite 9 of the 15 precursors didn't decompose below 650 °C. Most of the processes that grew the metal burn the ligands of Ru, Rh or Ir, and none confirms the model's growth from a chloride, or of a silicide or an aluminide. The model also missed our pass mark on published processes for Co, Cu, Ni, Pt, W and four nitrides, with no silicide or aluminide among them. They were listed beforehand, but the model was then changed after runs on closely related cycles, and a few weren't calculated. In rev-vdW-DF2 it grew the metal in 13 of 15 that did (7 if every adsorbate crowds every other, and 4 in RPBE), though two of those were only a Cu precursor's own decomposition. The count stayed at 13 until more of nitrogen's steps were added, which made it 14, but that came after these results had been seen, so the gain is no test. It grew the metal in just 2 of 12 more that had been set aside as poorer tests. It grew a conducting nitride in 2 of 10 that did, and only from 450 °C. Of 28 that gave an oxide, another nitride or nothing, it wrongly grew the conductor in 11 (4 with that crowding), and nothing in 14. With O₂ or O₃ as the only co-reactant, all 12 processes of Co, Cu, Ni and W really gave oxides, but it gave the metal in 7. It was off by a mean 122 K (23% of the absolute temperature; +89 K with its sign) in 11 lowest reported temperatures of growth, most of all on the nitrides, against 79 K for guessing their median. In 11 temperatures of decomposition, many only bounds and none on Cu or Ni, it was off by 264 K (51%; +264 K), or 135 K (26%; +84 K) with graphite, against 66 K. Those figures count as 650 °C the 2 that didn't grow below that, and the 7 that didn't decompose (1 with graphite)."], "members": [{"member": "NiSi(010)", "note": "Any metal from the precursor by itself grows at this compound face's rates, though it would soon cover the face, so such growth may be false. The precursor's carbon has no sink in the model's main runs, so any that stays shuts the face, and limits the growth by assumption. A lack of deposition by the precursor alone, or a window's upper end, is therefore no sign that it's stable. In the other limit, if its carbon can also become graphite with no barrier, which may be too easy, the precursor alone first goes on depositing at 375 °C in rev-vdW-DF2. Only bare C atoms and chains become graphite, so any other fragments can jam the face, and delay that by over 100 K. Growth counts as self-limited at 600 to 650 °C in rev-vdW-DF2, but may not be saturated, since at up to 100 K less the deposit rises steeply with a longer dose. At 100 °C in rev-vdW-DF2, where no growth is given, Ni starts to deposit within 200 more cycles, though perhaps not as the pure film. A functional was run so long at one temperature at most, so growth may start late at others too. In rev-vdW-DF2 at 350 °C a dose converts or removes nearly all of the main solid in the one layer within reach, so with a deeper reach it might go on. Near or below the simulated amounts of Ni*, DFT's layers rebuild the face or react, so their saturation is unsure, and a real face may go on reacting.", "rev-vdW-DF2": 0.0, "r²SCAN+rVV10": 0.0, "optB88-vdW": 0.0, "RPBE": 0.0}, {"member": "NiSi(111)", "note": "The precursor's carbon has no sink in the model's main runs, so any that stays shuts the face, and limits the growth by assumption. A lack of deposition by the precursor alone, or a window's upper end, is therefore no sign that it's stable. In the other limit, if its carbon can also become graphite with no barrier, which may be too easy, the precursor alone first goes on depositing at 525 °C in rev-vdW-DF2. Only bare C atoms and chains become graphite, so any other fragments can jam the face, and delay that by over 100 K. ", "rev-vdW-DF2": 0.0, "r²SCAN+rVV10": 0.0, "optB88-vdW": 0.0, "RPBE": 0.0}, {"member": "NiSi₂(111)", "note": "Any metal from the precursor by itself grows at this compound face's rates, though it would soon cover the face, so such growth may be false. The precursor's carbon has no sink in the model's main runs, so any that stays shuts the face, and limits the growth by assumption. A lack of deposition by the precursor alone, or a window's upper end, is therefore no sign that it's stable. In the other limit, if its carbon can also become graphite with no barrier, which may be too easy, the precursor alone first goes on depositing at 625 °C in rev-vdW-DF2. Only bare C atoms and chains become graphite, so any other fragments can jam the face, and delay that by over 100 K. Near or below the simulated amounts of Cl*, DFT's layers rebuild the face or react, so their saturation is unsure, and a real face may go on reacting.", "rev-vdW-DF2": 0.0, "r²SCAN+rVV10": 0.0, "optB88-vdW": 0.0, "RPBE": 0.0}, {"member": "δ-Ni₂Si(100)", "note": "With shared crowding, 100 K. At 300 °C rev-vdW-DF2 favours solid C after NiCp2, by 1.28 eV an atom; and C after SiHCl3, by 0.75 eV an atom. The model keeps such atoms on top, for another dose to remove, so a real film may be less pure, or that solid. The precursor's carbon has no sink in the model's main runs, so any that stays shuts the face, and limits the growth by assumption. A lack of deposition by the precursor alone, or a window's upper end, is therefore no sign that it's stable. In the other limit, if its carbon can also become graphite with no barrier, which may be too easy, the precursor alone first goes on depositing at 450 °C in rev-vdW-DF2. Only bare C atoms and chains become graphite, so any other fragments can jam the face, and delay that by over 100 K. At 125 °C in r²SCAN+rVV10 the cycles don't settle, but swing, and their mean is given. Such swings need the model's uniform layer, and may not be real. Up to 400 °C the film is etched as NiCl2 in only some functionals (300 to 400 °C in RPBE), so that may be their error. At 300 °C that gas's vapour pressure is about 1e-2 Pa in rev-vdW-DF2, 1e-7 Pa in r²SCAN+rVV10, 1e-4 Pa in optB88-vdW and 1e8 Pa in RPBE. In rev-vdW-DF2 at 300 to 350 °C a dose converts or removes nearly all of the main solid in the one layer within reach, so with a deeper reach it might go on.", "rev-vdW-DF2": 250.0, "r²SCAN+rVV10": 100.0, "optB88-vdW": 275.0, "RPBE": 0.0}], "agreement": {"margin": 25.0, "all methods but RPBE": {"on_each_member's_sign": {"agree": 1, "disagree": 0, "too_close_to_tell": 3}, "on_each_pair's_order": {"agree": 3, "disagree": 0, "too_close_to_tell": 3}}, "all methods": {"on_each_member's_sign": {"agree": 0, "disagree": 0, "too_close_to_tell": 4}, "on_each_pair's_order": {"agree": 0, "disagree": 0, "too_close_to_tell": 6}}, "r²SCAN+rVV10 against rev-vdW-DF2": {"on_each_member's_sign": {"agree": 1, "disagree": 0, "too_close_to_tell": 3}, "on_each_pair's_order": {"agree": 3, "disagree": 0, "too_close_to_tell": 3}, "mean_difference": -37.5, "mean_absolute_difference_as_percent_of_the_mean_size": 60.0, "mean_absolute_difference_in_changes_between_members_as_percent_of_their_mean_size": 60.0}, "optB88-vdW against rev-vdW-DF2": {"on_each_member's_sign": {"agree": 1, "disagree": 0, "too_close_to_tell": 3}, "on_each_pair's_order": {"agree": 3, "disagree": 0, "too_close_to_tell": 3}, "mean_difference": 6.25, "mean_absolute_difference_as_percent_of_the_mean_size": 10.0, "mean_absolute_difference_in_changes_between_members_as_percent_of_their_mean_size": 10.0}, "RPBE against rev-vdW-DF2": {"on_each_member's_sign": {"agree": 0, "disagree": 0, "too_close_to_tell": 4}, "on_each_pair's_order": {"agree": 0, "disagree": 0, "too_close_to_tell": 6}, "mean_difference": -62.5, "mean_absolute_difference_as_percent_of_the_mean_size": 100.0, "mean_absolute_difference_in_changes_between_members_as_percent_of_their_mean_size": 100.0}}}]}